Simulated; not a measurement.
{"series": "A film of polar (Pca2₁) Hf₀.₅Zr₀.₅O₂ (001), 8 cation planes thick, at the polar bulk's lattice, between V-ended VN(111) electrodes, polarised upwards, with one O moved from the film's outermost layer into the electrode", "what_changes": "the defect's depth, from the bottom", "about": "These values are gathered from the members' own records, and the series may have further members that aren't given here. A pair of members is compared in the methods that have both. The methods disagree on it if two put it in opposite orders, each by more than any stated margin, and it's otherwise too close to tell if one is within that margin. Signs are counted likewise. A percentage is null where the mean size is within the margin. Agreement between methods doesn't show that they're right.", "quantities": [{"quantity": "the energy to make the defect, in eV", "methods_and_checks": ["Each is a shorted, periodic stack at 0 K, relaxed in r²SCAN+rVV10 in VASP from one domain, with interfaces that the learned potential PET-MAD proposed. The other methods are single points on that structure. The electrodes are strained onto the film, by amounts and in cells that can differ between members. An alloy is one ordered arrangement. A stack with an electrode of pure Fe, Co or Ni has collinear spin, and any other has no spin, even if it's magnetic. A defect can trade electrons with the electrodes, and a charged one is then a sheet of charge, which can cost more than a dilute one would. Against measurements of which electrode takes more oxygen from Hf₀.₅Zr₀.₅O₂, three of four pairs are in the right order, which just misses our mark. TiN rightly comes before RuO₂, Mo and Pt, but W wrongly comes after Pt, by 0.3 eV (9%). Faces of nearly the same energy can have very different barriers, and the search can miss a lower one. Between HfO₂, Hf₀.₅Zr₀.₅O₂ and ZrO₂ on one electrode, beyond the usual shift between those films, 30% of the barriers differed by over 0.25 eV (14% of their mean), and the worst by 2.5 eV, which can reverse the change on switching. So such a difference may come from the face that was found, and not from the film or electrode."], "members": [{"member": "at the bottom face", "note": "There is one in 79 Å², and the emptied site is -1.4 Å above the bottom cation plane, the atom is -5.9 Å above the bottom cation plane and it has taken the site of one of the electrode's N, so the energy is that of an exchange, and not of an interstitial. It has doubts on a distorted electrode, spin, large moves of the atoms near its defect and a change in the film itself.", "r²SCAN+rVV10": -0.13, "PBEsol": -0.09, "LDA": -0.08, "RPBE": -0.06}, {"member": "at the top face", "note": "There is one in 79 Å², and the emptied site is 18.6 Å above the bottom cation plane, the atom is 20.9 Å above the bottom cation plane and it has taken the site of one of the electrode's N, so the energy is that of an exchange, and not of an interstitial. It has doubts on spin and large moves of the atoms near its defect.", "r²SCAN+rVV10": 0.54, "PBEsol": 0.45, "LDA": 0.48, "RPBE": 0.43}], "agreement": {"margin": 0.05, "all methods": {"on_each_member's_sign": {"agree": 2, "disagree": 0}, "on_each_pair's_order": {"agree": 1, "disagree": 0}}, "PBEsol against r²SCAN+rVV10": {"on_each_member's_sign": {"agree": 2, "disagree": 0}, "on_each_pair's_order": {"agree": 1, "disagree": 0}, "mean_difference": -0.025, "mean_absolute_difference_as_percent_of_the_mean_size": 19.4, "mean_absolute_difference_in_changes_between_members_as_percent_of_their_mean_size": 19.4}, "LDA against r²SCAN+rVV10": {"on_each_member's_sign": {"agree": 2, "disagree": 0}, "on_each_pair's_order": {"agree": 1, "disagree": 0}, "mean_difference": -0.005, "mean_absolute_difference_as_percent_of_the_mean_size": 16.4, "mean_absolute_difference_in_changes_between_members_as_percent_of_their_mean_size": 16.4}, "RPBE against r²SCAN+rVV10": {"on_each_member's_sign": {"agree": 2, "disagree": 0}, "on_each_pair's_order": {"agree": 1, "disagree": 0}, "mean_difference": -0.02, "mean_absolute_difference_as_percent_of_the_mean_size": 26.9, "mean_absolute_difference_in_changes_between_members_as_percent_of_their_mean_size": 26.9}}}]}